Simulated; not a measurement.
{"property": "how strain changes a point defect's energies", "host": "zinc-blende AlAs", "formula": "AlAs", "defect": "Si on a site of Al paired with Si on a site of Al", "symbol": "Si_Al–Si_Al", "method": "Plane-wave PAW DFT, in a supercell of 256 sites with one k-point away from Γ, Gaussian smearing of 0.01 eV and no symmetry, at 0 K and without vibrations, dispersion or spin–orbit coupling. Each charge starts from its own lowest site, structure and spin, which a search of many sites, rebonded shapes and random moves had found in r²SCAN and HSE06, without strain and with an older build. Other low shapes or spins were tried again here, and any that came lower was taken. HSE06 relaxed the atoms to 0.005 eV/Å without strain, and to 0.01 at each strain of the series. DD-r²SCAN and r²SCAN each moved the atoms again, without strain. Each method has its own lattice and elastic constants, and its cutoff's middle is 390 eV in HSE06, 450 eV in DD-r²SCAN and 450 eV in r²SCAN. DD-r²SCAN is a dielectric-dependent global hybrid on r²SCAN, whose 12.1% of exact exchange is the inverse of r²SCAN's optical permittivity. G₀W₀ gives only the slope of the host's gap, on r²SCAN's orbitals and lattice and among 6×6×6 k-points. Each relaxed cell was searched for lower electronic states. A strained one starts from the unstrained structure and magnetic order, so another form may come lower under strain. Dipoles come from the stress less the perfect supercell's, averaged over the defect's own symmetry. Charged formation energies have Kumagai and Oba's correction, with r²SCAN's static permittivity and its slope in the strain. Their dipoles take the band edge's own slope, in place of the program's estimated offset.", "known_error": "Against measurements, and as a share of their mean size, HSE06 missed the volumes of 12 dopants in Si, Ge, GaAs and diamond by 20% on average, the pressure shifts of 16 levels in Si, Ge, GaAs and InP by 19%, and the traceless dipoles of 6 defects in Si and diamond by 26%, with every clear sign right. Most of those levels' shifts are largely the band's own. No other host was checked, and so no oxide or nitride.", "definitions": "Strain and stress are positive in tension. The conventional cell's a lies along x and its b in the plane of x and y, and tensors are listed as xx, yy, zz, yz, xz and xy. The elastic dipole is minus the formation energy's slope in the strain, with the atoms' chemical potentials fixed. The relaxation volume is that energy's slope in the pressure, where 1 Å³ is 6.24 meV/GPa. It's the crystal's change of volume at a fixed number of sites. An atom's listed neighbours are only its nearest, and may leave out bonds that are over about a tenth longer. A charged defect's values depend on where its electrons go, and have the Fermi level tied to the valence band's top unless they name the conduction band. Where a strain splits either edge, dipoles and slopes take its mean, while the series takes the highest valence state and the lowest conduction one. Under biaxial strain the crystal is a film on the named plane with a free face, and under uniaxial stress a bar along the named direction with free sides, both by linear elasticity. Slopes are for the printed orientation under each equivalent plane or direction. The series takes at each sign the one that lowers the energy most, as if the defect could turn. Each charge is oriented and turned by itself, so the difference of two charges' printed slopes needn't be a level's.", "notes": ["At the charge +2: In the search this pair lay above its separated parts at every Fermi level, so it isn't bound, and would last only while they can't move."], "host_crystal": {"space_group": "F-43m", "a_b_c_Å": {"HSE06": [5.683, 5.683, 5.683], "DD-r²SCAN": [5.668, 5.668, 5.668], "r²SCAN": [5.679, 5.679, 5.679]}, "volume_per_atom_Å3": {"HSE06": 22.94, "DD-r²SCAN": 22.76, "r²SCAN": 22.89}, "bulk_modulus_GPa": {"HSE06": 76, "DD-r²SCAN": 78, "r²SCAN": 76}, "elastic_constants_in_HSE06_GPa": {"C11": 116, "C12": 55, "C44": 57}, "band_gap_eV": {"HSE06": 2.09, "DD-r²SCAN": 2.34, "r²SCAN": 1.81}, "gap_under_pressure_meV_per_GPa": {"HSE06": -21.4, "DD-r²SCAN": -18.2, "r²SCAN": -19.6, "G₀W₀": -13.2}, "dipole_to_add_per_unit_charge_for_the_conduction_band_in_HSE06_eV": [-1.6, -1.6, -1.6, 0.0, 0.0, 0.0]}, "states": [{"charge": 2, "net_spin_μB": 0, "structure_in_HSE06": {"point_group_within_0.04_Å": "mm2", "in_words": "One Si has 4 As at 2.38 to 2.43 Å, and lies on a site of Al, which in the perfect crystal has 4 neighbours at a mean 2.46 Å. A second has the same distances.", "nearest_atoms_Å": ["Si 0.00 -1.41 -1.41", "Si 0.00 1.41 1.41", "As 1.35 2.81 0.04", "As 1.35 -0.04 -2.81", "As 1.35 0.04 2.81", "As 1.35 -2.81 -0.04", "As -1.41 -2.78 -2.78", "As -1.41 2.78 2.78", "As -1.39 0.00 0.00"]}, "Bader_charges_and_volumes_in_HSE06": "Si +1.20 e and 14.7 Å³; Si +1.20 e and 14.6 Å³; the perfect host's Al +2.07 e and 7.4 Å³; the perfect host's As -2.07 e and 38.5 Å³", "elastic_dipole_eV": {"HSE06": [-3.4, -3.7, -3.7, -0.1, 0.0, 0.0], "DD-r²SCAN": [-3.5, -3.8, -3.8, -0.1, 0.0, 0.0], "r²SCAN": [-3.1, -3.4, -3.4, -0.1, 0.0, 0.0]}, "relaxation_volume_Å3": {"HSE06": -7.6, "DD-r²SCAN": -7.6, "r²SCAN": -7.0}, "relaxation_volume_with_the_Fermi_level_at_the_conduction_band_Å3": {"HSE06": -14.5, "DD-r²SCAN": -13.4, "r²SCAN": -13.3}, "slopes_of_the_formation_energy": {"meV_per_%_of_biaxial_strain": {"(0 0 1), (0 1 0)": {"HSE06": 35, "DD-r²SCAN": 37, "r²SCAN": 33}, "(1 0 0)": {"HSE06": 42, "DD-r²SCAN": 43, "r²SCAN": 38}}, "meV_per_%_of_strain_under_uniaxial_stress": {"[1 1 0], [1 -1 0], [1 0 -1], [1 0 1]": {"HSE06": 17, "DD-r²SCAN": 18, "r²SCAN": 16}, "[0 1 1]": {"HSE06": 22, "DD-r²SCAN": 23, "r²SCAN": 20}, "[0 1 -1]": {"HSE06": 19, "DD-r²SCAN": 20, "r²SCAN": 18}}}}, {"charge": 0, "net_spin_μB": 0, "structure_in_HSE06": {"point_group_within_0.04_Å": "m", "in_words": "One Si lies between the sites, with 3 As at 2.40 Å. One Si has 4 As at 2.34 to 2.41 Å, and lies on a site of Al, which in the perfect crystal has 4 neighbours at a mean 2.46 Å. A site of Al, which in the perfect crystal has 4 neighbours at a mean 2.46 Å, is empty, with 4 As at 2.32 to 2.47 Å from its middle.", "nearest_atoms_Å": ["Si 0.56 -1.49 -1.49", "Si -0.33 2.16 2.16", "As -1.48 0.72 0.72", "As -1.62 3.58 3.58", "As -1.68 -2.09 -2.09", "As 1.17 0.76 -2.10", "As 1.17 -2.10 0.76", "As 1.11 3.55 0.82", "As 1.11 0.82 3.55"]}, "Bader_charges_and_volumes_in_HSE06": "Si +0.63 e and 17.1 Å³; Si +1.23 e and 14.3 Å³", "elastic_dipole_eV": {"HSE06": [-3.5, -2.3, -2.3, 2.5, -1.7, -1.7], "DD-r²SCAN": [-3.4, -2.2, -2.2, 2.7, -1.9, -1.9], "r²SCAN": [-3.2, -2.0, -2.0, 2.6, -1.8, -1.8]}, "relaxation_volume_Å3": {"HSE06": -5.8, "DD-r²SCAN": -5.3, "r²SCAN": -5.1}, "slopes_of_the_formation_energy": {"meV_per_%_of_biaxial_strain": {"(0 0 1), (0 1 0)": {"HSE06": 37, "DD-r²SCAN": 35, "r²SCAN": 33}, "(1 0 0)": {"HSE06": 13, "DD-r²SCAN": 11, "r²SCAN": 10}}, "meV_per_%_of_strain_under_uniaxial_stress": {"[1 1 0], [1 0 1]": {"HSE06": 35, "DD-r²SCAN": 37, "r²SCAN": 35}, "[1 -1 0], [1 0 -1]": {"HSE06": 0, "DD-r²SCAN": -2, "r²SCAN": -2}, "[0 1 1]": {"HSE06": -19, "DD-r²SCAN": -22, "r²SCAN": -21}, "[0 1 -1]": {"HSE06": 32, "DD-r²SCAN": 33, "r²SCAN": 31}}}}], "levels": [{"transition": "(+2/0)", "above_the_valence_band_eV": {"HSE06": 1.68, "DD-r²SCAN": 1.81, "r²SCAN": 1.47}, "growth_of_its_distance_from_the_valence_band_meV_per_GPa": {"HSE06": 6, "DD-r²SCAN": 7, "r²SCAN": 6}, "growth_of_its_distance_from_the_conduction_band_meV_per_GPa": {"HSE06": -27, "DD-r²SCAN": -25, "r²SCAN": -25}}], "agreement_of_the_methods": "Each of the defect's volumes and slopes has 3 methods. Of the 15 that aren't close to zero, they agree on every sign, and their range is a median 11% of the largest size. They agree on the order of the charges' volumes.", "series_in_HSE06": {"hydrostatic_pressure": {"volume_change_%": [-1.5, 0.0, 1.5], "pressure_GPa": [1.17, 0.0, -1.1], "band_gap_eV": [2.066, 2.091, 2.114], "charge_+2": {"change_in_formation_energy_meV": [-53, 0, 53], "the_same_at_the_conduction_band_meV": [-103, 0, 99], "mean_distance_from_Si_to_its_4_nearest_As_Å": [2.387, 2.399, 2.41]}, "charge_0": {"change_in_formation_energy_meV": [-44, 0, 38], "mean_distance_from_Si_to_its_3_nearest_As_Å": [2.39, 2.401, 2.413], "mean_distance_from_Si_to_its_4_nearest_As_Å": [2.378, 2.388, 2.398]}, "(+2/0)_above_the_valence_band_eV": [1.688, 1.684, 1.677]}, "biaxial_strain_on_(0 0 1)_unless_another_is_named": {"strain_%": [-2.0, -1.0, 0.0, 1.0, 2.0], "stress_GPa": [-2.53, -1.23, 0.0, 1.15, 2.24], "volume_change_per_unit_strain": 1.05, "band_gap_eV": [1.918, 2.006, 2.091, 1.98, 1.877], "rise_of_the_valence_top_beyond_its_mean_slope_meV": [76, 36, 0, 65, 129], "what_spin–orbit_coupling_would_add_to_that_rise_meV": [1, 0, 0, -27, -43], "charge_+2": {"plane": ["(1 0 0)", "(1 0 0)", null, "(0 0 1)", "(0 0 1)"], "change_in_formation_energy_meV": [68, 29, 0, 165, 325], "the_same_at_the_conduction_band_meV": [-279, -141, 0, -57, -103], "mean_distance_from_Si_to_its_4_nearest_As_Å": [2.382, 2.39, 2.399, 2.406, 2.414]}, "charge_0": {"plane": ["(0 0 1)", "(0 0 1)", null, "(1 0 0)", "(1 0 0)"], "change_in_formation_energy_meV": [-82, -39, 0, 11, 16], "mean_distance_from_Si_to_its_3_nearest_As_Å": [2.385, 2.393, 2.401, 2.409, 2.418], "mean_distance_from_Si_to_its_4_nearest_As_Å": [2.373, 2.38, 2.388, 2.394, 2.399]}, "(+2/0)_above_the_valence_band_eV": [1.61, 1.65, 1.684, 1.607, 1.53]}, "uniaxial_stress_along_[1 1 0]_unless_another_is_named": {"strain_%": [-1.0, 0.0, 1.0], "stress_GPa": [-1.19, 0.0, 1.14], "volume_change_per_unit_strain": 0.51, "band_gap_eV": [2.005, 2.091, 2.03], "rise_of_the_valence_top_beyond_its_mean_slope_meV": [62, 0, 31], "what_spin–orbit_coupling_would_add_to_that_rise_meV": [-25, 0, -3], "charge_+2": {"direction": ["[0 1 1]", null, "[1 1 0]"], "change_in_formation_energy_meV": [102, 0, 79], "the_same_at_the_conduction_band_meV": [-70, 0, -43], "mean_distance_from_Si_to_its_4_nearest_As_Å": [2.394, 2.399, 2.402]}, "charge_0": {"direction": ["[1 1 0]", null, "[0 1 1]"], "change_in_formation_energy_meV": [-37, 0, -23], "mean_distance_from_Si_to_its_3_nearest_As_Å": [2.394, 2.401, 2.402], "mean_distance_from_Si_to_its_4_nearest_As_Å": [2.385, 2.388, 2.39]}, "(+2/0)_above_the_valence_band_eV": [1.615, 1.684, 1.633]}}, "run_times": ["HSE06 relaxation and search for lower states of the perfect supercell, in the DFT code (256 atoms): 62 s on one H200.", "HSE06 relaxation and search for lower states, in the DFT code, 2 runs (256 atoms): 66 to 70 s each on one H100.", "HSE06 relaxations and searches for lower states under strain of the perfect supercell, in the DFT code, 2 runs (256 atoms): 112 to 215 s each on one H200.", "HSE06 relaxations and searches for lower states under strain of the perfect supercell, in the DFT code, 3 runs (256 atoms): 128 to 234 s each on one H100.", "HSE06 relaxations and searches for lower states under strain, in the DFT code, 2 runs (256 atoms): 492 to 516 s each on one H100.", "r²SCAN relaxation and search for lower states of the perfect supercell, in the DFT code (256 atoms): 180 s on 32 vCPUs (AMD EPYC).", "r²SCAN relaxation, in the DFT code, 2 runs (256 atoms): 243 to 281 s each on 16 vCPUs (AMD EPYC 9755, Intel Xeon 6975P-C).", "DD-r²SCAN relaxation and search for lower states of the perfect supercell, in the DFT code (256 atoms): 93 s on one H100.", "DD-r²SCAN relaxation and search for lower states, in the DFT code, 2 runs (256 atoms): 93 to 104 s each on one H100.", "r²SCAN relaxation and search for lower states, in the DFT code, 2 runs (256 atoms): 303 to 353 s each on 32 vCPUs (AMD EPYC 9755)."]}